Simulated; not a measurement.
{"material": "P6₃/mmc BaNiO₃(10-10) on Cmc2₁ Mg₂PN₃(100)", "family": "junctions of semiconductors and insulators", "design": {"substrate": "Mg2PN3", "film": "BaNiO3", "fit": 1}, "method": "One abrupt interface between two stoichiometric slabs in vacuum, at 0 K, with the film strained to the substrate. Indices are on the axes of each space group's standard setting. Each crystal was relaxed beforehand in r²SCAN+rVV10 in VASP. The learned potential PET-MAD ranked its faces and endings, and with D3 chose the arrangement, and but for magnetic metals and some other magnets set the film's thinning and inner displacements and each slab's far face, which DFT holds as they are. r²SCAN+rVV10 in our DFT code (PAW, 480 eV, dipole correction) relaxed up to 6 Å on each side of the interface, and the same atoms of each slab alone, for up to three pairs of endings. The values are those of the pair with the highest work of separation less the cost of its two cuts, which is the potential's less what the bare slabs gain in DFT. Band edges are those of the unstrained bulk crystals in HSE06, plus any spin–orbit shift from r²SCAN in VASP, lined up by the atoms' potentials in each slab's middle, and followed to the interface along any field there.", "check_against_measurements": {"summary": "The valence offsets were compared with published measurements on 103 pairs, whatever face was measured, and the conduction offsets on 40, many of them derived from measured gaps. They were 0.91 and 0.93 eV off (root mean square). Half of the valence offsets were within 0.38 eV, but 19 missed by over 1 eV, and the worst by 3.9 eV. Sorted afterwards, those with a face that is said to be made neutral by a partly filled plane, or with a warning of a field, did no better than predicting no change, and those with a gap of over 6 eV were about 1.2 eV off. The work and the dipole are unchecked. About a fifth of the library was added after this comparison: most of its magnets, ordered alloys and semimetals, every crystal of over 24 atoms, and those with Pr, Nd or a noble gas.", "properties": {"valence offset": {"bar": "missed, with a mean error in a change of 0.92 eV, against a bar of 0.35 and 1.76 for predicting no change", "least_change_taken_as_resolved": "0.95 eV"}, "conduction offset": {"bar": "missed, with a mean error in a change of 0.70 eV, against a bar of 0.35 and 1.42 for predicting no change", "least_change_taken_as_resolved": "0.95 eV"}}}, "warnings": ["Nothing tests how far the two crystals would react in time, or whether this interface could be grown. Other faces, endings or oxygen contents can give very different values."], "substrate": {"formula": "Mg2PN3", "space_group": "Cmc2_1", "lattice_lengths_A": [9.699, 5.637, 4.687], "face": "(100)", "cells_in_the_ending": 1, "outer_planes_before_relaxing": "Mg₂N₂, P₂N₂ at 1.6 Å, Mg₂N₂ at 3.1 Å", "on_the_relaxed_bare_face": "each element's outermost atom lies at a depth of 0.0 Å for Mg, 0.1 Å for N and 1.5 Å for P", "hse06_gap_eV": 5.15, "r2scan_rvv10_gap_without_spin_orbit_coupling_eV": 4.32, "spin_orbit_coupling_included": false, "bare_ionisation_energy_eV": 4.45, "bare_electron_affinity_eV": -0.7}, "film": {"formula": "BaNiO3", "space_group": "P6_3/mmc", "lattice_lengths_A": [5.616, 5.616, 4.764], "face": "(10-10)", "cells_in_the_ending": 1, "outer_planes_before_relaxing": "BaO, O₂ at 0.9 Å, Ni₂ at 1.6 Å, O₂ at 2.3 Å", "on_the_relaxed_bare_face": "each element's outermost atom lies at a depth of 0.0 Å for O, 0.0 Å for Ba and 1.4 Å for Ni", "note": "The lattice lengths are the unstrained crystal's, and the bare levels the strained film's.", "hse06_gap_eV": 3.2, "r2scan_rvv10_gap_without_spin_orbit_coupling_eV": 1.62, "spin_orbit_coupling_included": true, "bare_ionisation_energy_eV": 5.27, "bare_electron_affinity_eV": 2.07}, "fit": "1 cell of BaNiO₃(10-10) on 1 of Mg₂PN₃(100), with [0001] along [001], in 26.4 Å² and 98 atoms; the film is strained by +0.4% and −1.6% in the plane and +0.3% along its normal", "values": {"valence_offset_eV": -2.08, "conduction_offset_eV": -4.04, "work_of_separation_J_per_m2": 1.05, "shortest_distance_across_A": 2.06, "interface_dipole_eV": -1.26, "alignment": "staggered (type II), with the lower conduction edge in BaNiO₃ and the higher valence edge in Mg₂PN₃"}, "standard_errors": {}, "definitions": {"valence_offset_eV": "The film's valence edge less the substrate's.", "conduction_offset_eV": "The film's conduction edge less the substrate's.", "work_of_separation_J_per_m2": "The energy to part the interface into two relaxed slabs, with the film still strained.", "shortest_distance_across_A": "The shortest distance between an atom of the substrate and one of the film.", "interface_dipole_eV": "How far joining raises the film's levels against the substrate's, from where a common vacuum level puts them."}, "search": ["the learned potential PET-MAD, with D3's dispersion, relaxed 32 placings, and has a work of separation of 1.26 J/m² for this one", "Mg₂PN₃ ends, before relaxing and in one cell of its face, in Mg₂N₂, P₂N₂ at 1.6 Å, Mg₂N₂ at 3.1 Å", "BaNiO₃ ends, before relaxing and in one cell of its face, in BaO, O₂ at 0.9 Å, Ni₂ at 1.6 Å, O₂ at 2.3 Å"], "other_endings": [], "bonding": "shortest distance across 2.06 Å (O–Mg, the film's atom first); contacts within 1.17 times their covalent radii and 0.7 Å of both atoms' shortest: O–Mg 3.8 per nm² at 2.06 Å, Ba–N 3.8 per nm² at 2.65 Å", "structure": {"cell_A": [[4.687, 0.0, 0.0], [0.0, 5.637, 0.0], [0.0, 0.0, 56.0]], "symbols": "Mg Mg N N P P N N N N Mg Mg Mg Mg N N P P N N N N Mg Mg Mg Mg N N P P N N N N Mg Mg Mg Mg N N P P N N N N Mg Mg Ba O O O Ni Ni O O O Ba Ba O O O Ni Ni O O O Ba Ba O O O Ni Ni O O O Ba Ba O O O Ni Ni O O O Ba Ba O O O Ni Ni O O O Ba", "substrate_atoms": 48, "positions_from_the_learned_potential_A": [[2.38, 1.9, 6.95], [0.04, 3.74, 6.95], [4.47, 1.73, 7.05], [2.13, 3.91, 7.05], [2.45, 4.71, 8.42], [0.1, 0.93, 8.42], [4.11, 5.02, 8.44], [1.77, 0.61, 8.44], [2.11, 3.92, 9.81], [4.46, 1.71, 9.81], [4.68, 3.76, 10.03], [2.33, 1.88, 10.04], [2.34, 4.7, 11.71], [4.68, 0.94, 11.71], [4.45, 4.53, 11.93], [2.11, 1.11, 11.93], [2.44, 1.91, 13.29], [0.1, 3.73, 13.29], [4.11, 2.2, 13.29], [1.76, 3.44, 13.29], [2.11, 1.11, 14.66], [4.45, 4.53, 14.66], [4.68, 0.94, 14.88], [2.34, 4.7, 14.88], [2.34, 1.88, 16.56], [4.68, 3.75, 16.56], [4.45, 1.71, 16.78], [2.11, 3.93, 16.78], [2.44, 4.72, 18.14], [0.1, 0.91, 18.14], [4.11, 5.02, 18.14], [1.76, 0.62, 18.14], [2.11, 3.93, 19.51], [4.45, 1.71, 19.51], [4.68, 3.75, 19.74], [2.33, 1.88, 19.75], [2.32, 4.72, 21.43], [4.67, 0.94, 21.47], [4.44, 4.52, 21.6], [2.1, 1.14, 21.62], [2.42, 1.94, 23.0], [0.07, 3.75, 23.02], [4.09, 2.19, 23.04], [1.75, 3.49, 23.01], [2.02, 1.17, 24.34], [4.39, 4.56, 24.34], [4.65, 0.87, 24.76], [2.31, 4.83, 24.57], [4.55, 2.54, 49.04], [4.56, 5.36, 49.05], [2.21, 1.0, 48.32], [2.21, 4.07, 48.32], [3.38, 5.36, 47.63], [1.05, 5.36, 47.63], [4.56, 4.09, 46.9], [4.56, 0.98, 46.9], [2.21, 5.36, 46.15], [2.21, 2.54, 45.92], [4.56, 5.35, 44.32], [4.56, 2.54, 44.15], [2.21, 3.78, 43.43], [2.21, 1.29, 43.43], [3.38, 2.54, 42.7], [1.04, 2.54, 42.7], [4.55, 1.29, 41.97], [4.56, 3.78, 41.97], [2.21, 2.54, 41.25], [2.21, 5.35, 41.08], [4.56, 2.54, 39.45], [4.56, 5.36, 39.27], [2.21, 0.96, 38.55], [2.21, 4.11, 38.55], [3.38, 5.35, 37.82], [1.04, 5.35, 37.82], [4.55, 4.11, 37.09], [4.56, 0.96, 37.09], [2.21, 5.35, 36.37], [2.21, 2.54, 36.2], [4.56, 5.35, 34.57], [4.56, 2.54, 34.39], [2.21, 3.78, 33.67], [2.21, 1.29, 33.67], [3.38, 2.54, 32.94], [1.04, 2.54, 32.94], [4.55, 1.29, 32.22], [4.56, 3.78, 32.21], [2.21, 2.54, 31.49], [2.22, 5.36, 31.33], [4.56, 2.53, 29.75], [4.57, 5.42, 29.41], [2.23, 0.95, 28.69], [2.22, 4.13, 28.83], [3.4, 5.29, 27.98], [1.04, 5.29, 27.98], [4.57, 3.98, 27.42], [4.57, 0.89, 27.04], [2.22, 5.15, 26.56], [2.25, 2.47, 26.69]], "relaxed_positions_A": [[2.38, 1.9, 6.95], [0.04, 3.74, 6.95], [4.47, 1.73, 7.05], [2.13, 3.91, 7.05], [2.45, 4.71, 8.42], [0.1, 0.93, 8.42], [4.11, 5.02, 8.44], [1.77, 0.61, 8.44], [2.11, 3.92, 9.81], [4.46, 1.71, 9.81], [4.68, 3.76, 10.03], [2.33, 1.88, 10.04], [2.34, 4.7, 11.71], [4.68, 0.94, 11.71], [4.45, 4.53, 11.93], [2.11, 1.11, 11.93], [2.44, 1.91, 13.29], [0.1, 3.73, 13.29], [4.11, 2.2, 13.29], [1.76, 3.44, 13.29], [2.11, 1.11, 14.66], [4.45, 4.53, 14.66], [4.68, 0.94, 14.88], [2.34, 4.7, 14.88], [2.34, 1.88, 16.56], [4.68, 3.75, 16.56], [4.45, 1.71, 16.78], [2.11, 3.93, 16.78], [2.44, 4.72, 18.14], [0.1, 0.91, 18.14], [4.11, 5.02, 18.14], [1.76, 0.62, 18.14], [2.11, 3.93, 19.51], [4.45, 1.71, 19.51], [4.67, 3.76, 19.73], [2.33, 1.89, 19.72], [2.32, 4.72, 21.41], [4.66, 0.95, 21.43], [4.44, 4.52, 21.63], [2.11, 1.15, 21.63], [2.43, 1.95, 23.0], [0.08, 3.75, 23.03], [4.1, 2.19, 23.04], [1.76, 3.49, 23.03], [2.06, 1.18, 24.36], [4.41, 4.53, 24.37], [4.67, 0.87, 24.66], [2.33, 4.83, 24.58], [4.58, 2.51, 49.05], [4.58, 5.33, 49.07], [2.24, 0.97, 48.34], [2.24, 4.05, 48.33], [3.4, 5.33, 47.65], [1.07, 5.33, 47.65], [4.58, 4.06, 46.91], [4.58, 0.96, 46.91], [2.24, 5.33, 46.17], [2.24, 2.51, 45.94], [4.58, 5.33, 44.34], [4.58, 2.51, 44.16], [2.24, 3.76, 43.44], [2.24, 1.26, 43.44], [3.41, 2.51, 42.71], [1.07, 2.51, 42.71], [4.58, 1.26, 41.99], [4.58, 3.76, 41.98], [2.24, 2.51, 41.26], [2.24, 5.33, 41.09], [4.58, 2.51, 39.46], [4.58, 5.33, 39.28], [2.24, 0.94, 38.56], [2.24, 4.08, 38.57], [3.41, 5.33, 37.84], [1.07, 5.33, 37.84], [4.58, 4.08, 37.11], [4.58, 0.94, 37.1], [2.24, 5.33, 36.39], [2.24, 2.51, 36.21], [4.58, 5.33, 34.58], [4.58, 2.51, 34.41], [2.24, 3.76, 33.68], [2.24, 1.26, 33.69], [3.41, 2.51, 32.96], [1.07, 2.51, 32.96], [4.58, 1.26, 32.23], [4.58, 3.76, 32.23], [2.24, 2.51, 31.51], [2.24, 5.34, 31.32], [4.59, 2.5, 29.74], [4.58, 5.39, 29.47], [2.24, 0.92, 28.73], [2.24, 4.09, 28.87], [3.42, 5.27, 28.03], [1.06, 5.27, 28.03], [4.59, 3.96, 27.46], [4.58, 0.85, 27.13], [2.24, 5.14, 26.62], [2.28, 2.44, 26.68]], "largest_force_eV_per_A": 0.05}, "run_times": ["structure search with the learned potential PET-MAD and D3 (98 atoms): 269 s on 16 vCPUs (AMD EPYC).", "r²SCAN+rVV10 potentials and edges of a bulk crystal in our DFT code, 2 runs (10 to 12 atoms): 5 to 14 s each on 16 vCPUs (AMD EPYC, Intel Xeon).", "HSE06 band edges of a bulk crystal in our DFT code, 2 runs (10 to 12 atoms): 9 to 14 s each on 16 vCPUs (AMD EPYC).", "r²SCAN+rVV10 relaxation of a slab in our DFT code, 3 runs (48 to 98 atoms): 37 to 280 s each on 16 vCPUs (AMD EPYC, Intel Xeon).", "r²SCAN+rVV10 single point of a slab in our DFT code, 3 runs (48 to 98 atoms): 17 to 131 s each on 16 vCPUs (AMD EPYC)."]}